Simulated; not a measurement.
{"material": "P-3m1 Ba₅Nb₄O₁₅(0001) on P6₃/mmc MgMoN₂(0001)", "family": "junctions of semiconductors and insulators", "design": {"substrate": "MgMoN2", "film": "Ba5Nb4O15", "fit": 1}, "method": "One abrupt interface between two stoichiometric slabs in vacuum, at 0 K, with the film strained to the substrate. Indices are on the axes of each space group's standard setting. Each crystal was relaxed beforehand in r²SCAN+rVV10 in VASP. The learned potential PET-MAD ranked its faces and endings, and with D3 chose the arrangement, and but for magnetic metals and some other magnets set the film's thinning and inner displacements and each slab's far face, which DFT holds as they are. r²SCAN+rVV10 in our DFT code (PAW, 480 eV, dipole correction) relaxed up to 6 Å on each side of the interface, and the same atoms of each slab alone, for up to three pairs of endings. The values are those of the pair with the highest work of separation less the cost of its two cuts, which is the potential's less what the bare slabs gain in DFT. Band edges are those of the unstrained bulk crystals in HSE06, plus any spin–orbit shift from r²SCAN in VASP, lined up by the atoms' potentials in each slab's middle, and followed to the interface along any field there.", "check_against_measurements": {"summary": "The valence offsets were compared with published measurements on 103 pairs, whatever face was measured, and the conduction offsets on 40, many of them derived from measured gaps. They were 0.91 and 0.93 eV off (root mean square). Half of the valence offsets were within 0.38 eV, but 19 missed by over 1 eV, and the worst by 3.9 eV. Sorted afterwards, those with a face that is said to be made neutral by a partly filled plane, or with a warning of a field, did no better than predicting no change, and those with a gap of over 6 eV were about 1.2 eV off. The work and the dipole are unchecked. About a fifth of the library was added after this comparison: most of its magnets, ordered alloys and semimetals, every crystal of over 24 atoms, and those with Pr, Nd or a noble gas.", "properties": {"valence offset": {"bar": "missed, with a mean error in a change of 0.92 eV, against a bar of 0.35 and 1.76 for predicting no change", "least_change_taken_as_resolved": "0.95 eV"}, "conduction offset": {"bar": "missed, with a mean error in a change of 0.70 eV, against a bar of 0.35 and 1.42 for predicting no change", "least_change_taken_as_resolved": "0.95 eV"}}}, "warnings": ["Nothing tests how far the two crystals would react in time, or whether this interface could be grown. Other faces, endings or oxygen contents can give very different values."], "caution": "Some of these results are doubtful; see the notes after them.", "substrate": {"formula": "MgMoN2", "space_group": "P6_3/mmc", "lattice_lengths_A": [2.906, 2.906, 10.504], "face": "(0001)", "cells_in_the_ending": 2, "outer_planes_before_relaxing": "Mg, N₂ at 1.3 Å, Mo₂ at 2.6 Å", "on_the_relaxed_bare_face": "each element's outermost atom lies at a depth of 0.0 Å for Mg, 1.1 Å for N and 2.4 Å for Mo", "hse06_gap_eV": 1.28, "r2scan_rvv10_gap_without_spin_orbit_coupling_eV": 0.87, "spin_orbit_coupling_included": true, "bare_ionisation_energy_eV": 3.21, "bare_electron_affinity_eV": 1.93}, "film": {"formula": "Ba5Nb4O15", "space_group": "P-3m1", "lattice_lengths_A": [5.789, 5.789, 11.753], "face": "(0001)", "cells_in_the_ending": 1, "outer_planes_before_relaxing": "Ba, O₃ at 0.5 Å, Nb at 1.3 Å, BaO₃ at 2.7 Å", "on_the_relaxed_bare_face": "each element's outermost atom lies at a depth of 0.0 Å for Ba, 0.2 Å for O and 1.1 Å for Nb", "note": "The lattice lengths are the unstrained crystal's, and the bare levels the strained film's.", "hse06_gap_eV": 4.1, "r2scan_rvv10_gap_without_spin_orbit_coupling_eV": 3.18, "spin_orbit_coupling_included": true, "bare_ionisation_energy_eV": 5.98, "bare_electron_affinity_eV": 1.88}, "fit": "1 cell of Ba₅Nb₄O₁₅(0001) on 4 of MgMoN₂(0001), with [2-1-10] along [1-210], in 29.3 Å² and 128 atoms; the film is strained by +0.4% and +0.4% in the plane and −0.2% along its normal", "values": {"valence_offset_eV": -3.63, "conduction_offset_eV": -0.8, "work_of_separation_J_per_m2": 2.69, "shortest_distance_across_A": 1.99, "interface_dipole_eV": -0.86, "alignment": "staggered (type II), with the lower conduction edge in Ba₅Nb₄O₁₅ and the higher valence edge in MgMoN₂"}, "standard_errors": {"valence_offset_eV": 0.2, "conduction_offset_eV": 0.2, "interface_dipole_eV": 0.2}, "definitions": {"valence_offset_eV": "The film's valence edge less the substrate's.", "conduction_offset_eV": "The film's conduction edge less the substrate's.", "work_of_separation_J_per_m2": "The energy to part the interface into two relaxed slabs, with the film still strained.", "shortest_distance_across_A": "The shortest distance between an atom of the substrate and one of the film.", "interface_dipole_eV": "How far joining raises the film's levels against the substrate's, from where a common vacuum level puts them.", "standard_errors": "Rough allowances for tied endings, a field in a slab, charge in r²SCAN's bands or a semimetal's gap on the k-mesh. They aren't statistical, and leave out the method's own error."}, "search": ["the learned potential PET-MAD, with D3's dispersion, relaxed 32 placings, and has a work of separation of 3.23 J/m² for this one", "MgMoN₂(0001) is made neutral by a partly filled outer plane, and ends, before relaxing and in 2 cells of its face, in Mg, N₂ at 1.3 Å, Mo₂ at 2.6 Å", "Ba₅Nb₄O₁₅ ends, before relaxing and in one cell of its face, in Ba, O₃ at 0.5 Å, Nb at 1.3 Å, BaO₃ at 2.7 Å"], "other_endings": [], "bonding": "shortest distance across 1.99 Å (O–Mg, the film's atom first); contacts within 1.17 times their covalent radii and 0.7 Å of both atoms' shortest: O–Mg 20.5 per nm² at 1.99–2.24 Å, Nb–Mg 3.4 per nm² at 2.76 Å, Ba–N 10.3 per nm² at 2.78–2.79 Å, Ba–Mo 3.4 per nm² at 3.44 Å", "structure": {"cell_A": [[2.906, 5.034, 0.0], [-5.813, 0.0, 0.0], [0.0, 0.0, 64.0]], "symbols": "Mg N N Mo Mo N N Mg Mg N N Mo Mo N N Mg Mg N N Mo Mo N N Mg Mg N N Mo Mo N N Mg Mg N N Mo Mo N N Mg Mg N N Mo Mo N N Mg Mg N N Mo Mo N N Mg Mg N N Mo Mo N N Mg Mg N N Mo Mo N N Mg Mg N N Mo Mo N N Mg Ba O O O Nb Ba O O O Nb Ba O O O Nb O O O Ba Nb O O O Ba Ba O O O Nb Ba O O O Nb Ba O O O Nb O O O Ba Nb O O O Ba", "substrate_atoms": 80, "positions_from_the_learned_potential_A": [[-2.9, 0.04, 7.62], [-1.45, 4.21, 8.79], [-2.9, 1.66, 8.86], [-1.45, 0.85, 10.1], [-2.91, 3.34, 10.04], [-1.45, 4.18, 11.34], [-2.91, 1.69, 11.38], [0.0, 5.03, 12.68], [-1.45, 2.52, 12.68], [-1.45, 0.84, 14.02], [-2.91, 3.36, 14.02], [-1.45, 4.19, 15.31], [-2.91, 1.68, 15.31], [-1.45, 0.84, 16.61], [-2.91, 3.36, 16.61], [-2.91, -0.0, 17.94], [-1.45, 2.52, 17.94], [-1.45, 4.19, 19.27], [-2.91, 1.68, 19.27], [-1.45, 0.84, 20.57], [-2.91, 3.36, 20.57], [-1.45, 4.19, 21.86], [-2.91, 1.68, 21.86], [-2.91, -0.0, 23.19], [-1.45, 2.52, 23.19], [-1.45, 0.84, 24.52], [-2.91, 3.36, 24.52], [-1.45, 4.19, 25.82], [-2.91, 1.68, 25.82], [-1.45, 0.84, 27.11], [-2.91, 3.36, 27.11], [-2.91, 0.0, 28.44], [-1.45, 2.52, 28.44], [-1.45, 4.21, 29.77], [-2.91, 1.68, 29.77], [-1.46, 0.83, 31.05], [-2.91, 3.36, 31.05], [-1.45, 4.2, 32.31], [-2.91, 1.68, 32.31], [-1.45, 2.52, 33.55], [0.0, 0.04, 7.62], [1.46, 4.21, 8.79], [0.0, 1.66, 8.86], [-4.36, 0.85, 10.1], [0.0, 3.34, 10.04], [1.45, 4.18, 11.34], [0.0, 1.69, 11.38], [-2.9, 5.03, 12.68], [1.45, 2.52, 12.68], [-4.36, 0.84, 14.02], [0.0, 3.36, 14.02], [1.45, 4.19, 15.31], [0.0, 1.68, 15.31], [-4.36, 0.84, 16.61], [0.0, 3.36, 16.61], [0.0, 0.0, 17.94], [1.45, 2.52, 17.94], [1.45, 4.19, 19.27], [0.0, 1.68, 19.27], [-4.36, 0.84, 20.57], [0.0, 3.36, 20.57], [1.45, 4.19, 21.86], [0.0, 1.68, 21.86], [0.0, 0.0, 23.19], [1.45, 2.52, 23.19], [-4.36, 0.84, 24.52], [0.0, 3.36, 24.52], [1.45, 4.19, 25.82], [0.0, 1.68, 25.82], [-4.36, 0.84, 27.11], [0.0, 3.36, 27.11], [0.0, 0.0, 28.44], [1.45, 2.52, 28.44], [1.45, 4.2, 29.75], [0.01, 1.68, 29.77], [-4.36, 0.84, 31.08], [0.0, 3.36, 31.05], [1.45, 4.2, 32.24], [0.0, 1.68, 32.31], [1.47, 4.19, 34.19], [1.47, 4.2, 56.38], [-2.72, 1.49, 56.09], [0.09, 1.9, 56.08], [-1.67, 4.14, 56.09], [-1.43, 2.51, 55.27], [-4.34, 0.83, 54.04], [0.02, 3.43, 53.79], [-2.96, 3.31, 53.79], [-1.37, 0.79, 53.79], [1.47, 4.19, 52.75], [-1.44, 2.51, 51.52], [0.02, 5.02, 51.52], [-4.34, 2.51, 51.52], [-2.89, 5.03, 51.52], [-4.34, 0.83, 50.28], [-2.91, 1.64, 49.26], [0.05, 1.66, 49.26], [-1.45, 4.21, 49.26], [1.47, 4.19, 49.07], [-1.44, 2.51, 47.79], [-0.03, 3.37, 46.97], [-2.89, 3.29, 46.97], [-1.4, 0.86, 46.97], [-4.34, 0.83, 46.49], [1.47, 4.19, 44.81], [-2.84, 1.65, 44.34], [0.01, 1.72, 44.34], [-1.48, 4.16, 44.34], [-1.44, 2.51, 43.51], [-4.34, 0.83, 42.24], [0.04, 3.37, 42.04], [-2.92, 3.35, 42.04], [-1.43, 0.8, 42.04], [1.47, 4.19, 41.02], [-1.44, 2.51, 39.79], [0.02, 5.02, 39.78], [-4.34, 2.51, 39.79], [-2.89, 5.03, 39.78], [-4.34, 0.83, 38.63], [-2.88, 1.67, 37.48], [0.0, 1.67, 37.48], [-1.44, 4.17, 37.48], [1.47, 4.18, 37.43], [-1.44, 2.51, 36.31], [-0.07, 3.3, 35.1], [-2.81, 3.3, 35.1], [-1.44, 0.93, 35.1], [-4.35, 0.84, 34.54]], "relaxed_positions_A": [[-2.9, 0.04, 7.62], [-1.45, 4.21, 8.79], [-2.9, 1.66, 8.86], [-1.45, 0.85, 10.1], [-2.91, 3.34, 10.04], [-1.45, 4.18, 11.34], [-2.91, 1.69, 11.38], [0.0, 5.03, 12.68], [-1.45, 2.52, 12.68], [-1.45, 0.84, 14.02], [-2.91, 3.36, 14.02], [-1.45, 4.19, 15.31], [-2.91, 1.68, 15.31], [-1.45, 0.84, 16.61], [-2.91, 3.36, 16.61], [-2.91, 0.0, 17.94], [-1.45, 2.52, 17.94], [-1.45, 4.19, 19.27], [-2.91, 1.68, 19.27], [-1.45, 0.84, 20.57], [-2.91, 3.36, 20.57], [-1.45, 4.19, 21.86], [-2.91, 1.68, 21.86], [-2.91, 0.0, 23.19], [-1.45, 2.52, 23.19], [-1.45, 0.84, 24.52], [-2.91, 3.36, 24.52], [-1.45, 4.19, 25.82], [-2.91, 1.68, 25.82], [-1.45, 0.84, 27.11], [-2.91, 3.36, 27.11], [-2.91, 0.0, 28.47], [-1.45, 2.52, 28.47], [-1.45, 4.2, 29.79], [-2.91, 1.67, 29.79], [-1.45, 0.83, 31.07], [-2.91, 3.36, 31.07], [-1.45, 4.19, 32.32], [-2.9, 1.68, 32.32], [-1.45, 2.51, 33.53], [0.0, 0.04, 7.62], [1.46, 4.21, 8.79], [0.0, 1.66, 8.86], [-4.36, 0.85, 10.1], [0.0, 3.34, 10.04], [1.45, 4.18, 11.34], [0.0, 1.69, 11.38], [-2.9, 5.03, 12.68], [1.45, 2.52, 12.68], [-4.36, 0.84, 14.02], [0.0, 3.36, 14.02], [1.45, 4.19, 15.31], [0.0, 1.68, 15.31], [-4.36, 0.84, 16.61], [0.0, 3.36, 16.61], [0.0, 0.0, 17.94], [1.45, 2.52, 17.94], [1.45, 4.19, 19.27], [0.0, 1.68, 19.27], [-4.36, 0.84, 20.57], [0.0, 3.36, 20.57], [1.45, 4.19, 21.86], [0.0, 1.68, 21.86], [0.0, 0.0, 23.19], [1.45, 2.52, 23.19], [-4.36, 0.84, 24.52], [0.0, 3.36, 24.52], [1.45, 4.19, 25.82], [0.0, 1.68, 25.82], [-4.36, 0.84, 27.11], [0.0, 3.36, 27.11], [0.0, 0.0, 28.47], [1.45, 2.51, 28.47], [1.45, 4.19, 29.77], [0.0, 1.68, 29.79], [-4.36, 0.84, 31.1], [0.01, 3.36, 31.07], [1.45, 4.19, 32.24], [0.0, 1.68, 32.32], [1.46, 4.19, 34.18], [1.47, 4.2, 56.37], [-2.73, 1.5, 56.08], [0.08, 1.9, 56.07], [-1.68, 4.14, 56.08], [-1.44, 2.52, 55.26], [-4.35, 0.84, 54.03], [0.01, 3.44, 53.78], [-2.97, 3.31, 53.78], [-1.37, 0.79, 53.78], [1.46, 4.19, 52.74], [-1.44, 2.51, 51.51], [0.01, 5.03, 51.51], [-4.35, 2.51, 51.51], [-2.9, 5.03, 51.51], [-4.35, 0.83, 50.27], [-2.92, 1.65, 49.25], [0.04, 1.67, 49.25], [-1.45, 4.22, 49.25], [1.46, 4.19, 49.06], [-1.44, 2.51, 47.78], [-0.04, 3.37, 46.96], [-2.89, 3.3, 46.96], [-1.4, 0.87, 46.96], [-4.35, 0.83, 46.48], [1.46, 4.19, 44.8], [-2.85, 1.65, 44.33], [0.01, 1.73, 44.33], [-1.49, 4.16, 44.33], [-1.44, 2.51, 43.5], [-4.35, 0.84, 42.23], [0.03, 3.37, 42.03], [-2.92, 3.36, 42.03], [-1.43, 0.81, 42.03], [1.46, 4.19, 41.01], [-1.44, 2.51, 39.78], [0.01, 5.03, 39.78], [-4.35, 2.51, 39.78], [-2.9, 5.03, 39.77], [-4.35, 0.83, 38.61], [-2.89, 1.68, 37.48], [0.0, 1.68, 37.48], [-1.44, 4.18, 37.48], [1.46, 4.19, 37.41], [-1.44, 2.51, 36.29], [-0.07, 3.31, 35.1], [-2.82, 3.31, 35.1], [-1.45, 0.93, 35.1], [-4.35, 0.84, 34.54]], "largest_force_eV_per_A": 0.012}, "notes_on_the_results": {"warnings": ["Alone, the slab of MgMoN₂ has states deep in its gap, as a face that isn't fully reconstructed does. Its bare levels, the dipole and the work may therefore be far from a real surface's, and so may the line-up where the crystals hardly bond.", "In r²SCAN's narrower gaps the two crystals' bands overlap, so charge that passes between them may make the offsets too small.", "The joined cell has rearranged, moving an atom of Mg in MgMoN₂ by 1.7 Å, and another search could end elsewhere.", "The crystals have begun to react or mix, and the values include that. These atoms have lost at least half of their shortest bonds to their own crystal, and are bonded to the other: 1 Mg of MgMoN₂ (from N to O).", "Alone, the slab of MgMoN₂ has rearranged, moving an atom of Mg by 2.9 Å. Its bare levels are that slab's, and the work is measured against it."]}, "run_times": ["structure search with the learned potential PET-MAD and D3 (128 atoms): 258 s on 16 vCPUs (AMD EPYC).", "r²SCAN+rVV10 potentials and edges of a bulk crystal in our DFT code, 2 runs (8 to 24 atoms): 4 to 6 s each on 16 vCPUs (AMD EPYC).", "HSE06 band edges of a bulk crystal in our DFT code (8 atoms): 5 s on 16 vCPUs (AMD EPYC).", "HSE06 band edges of a bulk crystal in our DFT code (24 atoms): 9 s on 60 vCPUs (AMD EPYC).", "r²SCAN+rVV10 relaxation of a slab in our DFT code, 3 runs (48 to 128 atoms): 95 to 688 s each on 16 vCPUs (Intel Xeon).", "r²SCAN+rVV10 single point of a slab in our DFT code, 3 runs (48 to 128 atoms): 47 to 173 s each on 16 vCPUs (Intel Xeon)."]}